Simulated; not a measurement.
{"film": "amorphous In–Zn oxide (In:Zn = 5:1)", "defect": "two H in an oxygen vacancy", "series": "Pairs of H in oxygen vacancies in amorphous In–Zn oxide (In:Zn = 5:1), from site to site", "method": "Plane-wave PAW DFT in our DFT code, at the one k-point (¼, ¼, ¼) and at the film's own fixed lattice. r²SCAN found the structures, with the middle of a smooth cutoff at 330 eV in the searches and then at 540 eV. HSE06, DD-PBE0 and HISS are single points at those structures, at 510 eV. DD-PBE0 has 1/ε∞ = 0.244 of exact exchange, by the film's calculated ε∞, and HISS is a double range-separated hybrid. An even number of electrons was relaxed without spin, and then tested for a lower magnetic state in r²SCAN, but in the hybrids only at saddles with a narrow gap. \"HSE06, relaxed\" is no single point, but has each structure converged again in HSE06. At each charge DFT relaxed starting structures about the site, and for a full shell that stayed there a learned potential proposed more. The lowest form at the site was taken, which needn't be the lowest in the cell. Where hops were searched, it then settled, step by step, into any lower minimum that it reaches with its electrons kept, either over less than 0.2 eV or, if that minimum is no hop away, by a way no higher than its lowest hop. Values are for the settled form unless they say otherwise. At charge 0 only forms with both H on metals were searched, and others may lie lower. At +2, which was searched less widely, the pair is H₂, or one H on metal with a hydroxyl near it. A hop moves an O or H by over 1.5 Å to another site, or changes what an H is bonded to. It keeps any trapped electrons at every minimum and saddle on its way, and in r²SCAN has a barrier back of at least 0.15 eV. Its barrier is r²SCAN's highest saddle over the start, with no zero-point energy or correction for images. Where it has several, those within 0.1 eV of that one were tested too, and some lower ones, as where its prefactor is large. Its rate adds the waiting time over any of them that lengthens the wait by a quarter or more in some method. An untested one may still be the slowest. A rate is along that one way, and counts no time in any minimum but the start. A hop's end may fall further. A single hop may be undone, so these aren't the activation energies of diffusion. Climbing-image nudged elastic bands (NEBs) ran towards the likeliest neighbouring minima. A saddle was sought at each hump, and any that converged was relaxed down both sides, until saddles, or NEBs with no hump, joined the two ends, or a few rounds had run. The lowest hops found are given, with each sort of end in turn. Rates are from harmonic transition-state theory with quantum modes and no thermal expansion, times Skodje and Truhlar's tunnelling factor for a parabolic barrier. A prefactor is one saddle's rate divided by exp(−barrier/kT), so it includes the zero-point energy, which the barrier leaves out. Every method's rate has r²SCAN's prefactor, in which any other mode within 15 cm⁻¹ of zero counts as 15. The modes are the whole cell's, at the lower cutoff. Structures and charges are r²SCAN's. In, Ga and Zn count as bonded to O within 2.65, 2.35 and 2.5 Å, and to H within 2.45, 2.2 and 2.25. A bond to O is broken or made if it passes that by 0.15 Å on both sides. Coordinates are in Å from the O, the vacant site, the H or the middle of two H.", "film's_making": "The film is modelled by 7 cubic, periodic and stoichiometric cells of 174 atoms, with no surface and no hydrogen of their own. A learned potential cooled each from a melt, at 30 K/ps from 1,900 to 700 K, at no pressure. Most compositions were cooled more slowly, but those like this one then tend to crystallise. 1 more of this film's cells was dropped for beginning to crystallise. r²SCAN relaxed the cells to zero pressure, though a cube keeps a shear stress of about 1 GPa, and aged them: it put a vacancy (neutral, and +2) or a proton at each O, or a hydride beside each metal atom, relaxed, undid that and relaxed again, and kept any form that was over 0.04 eV lower with no O–O or metal–metal bond. A wider search can still find lower ones. A sputtered or ALD film isn't made so, and its structure may differ.", "known_errors": "At 34 sites r²SCAN's search was repeated with twice the effort and another seed. Of their 50 lowest barriers, 37 stayed within 0.05 eV. The rest moved by a median of 24%, and three several-fold, mostly as the defect began in another form. At the full cutoff and with opposite finite differences, 12 hops' r²SCAN prefactors moved by 0.08 of a decade (root mean square; 20%), but the harmonic approximation itself wasn't tested. Converged again in cells eight times as large, in r²SCAN at the lower cutoff, 61 barriers moved by 0.10 eV (root mean square; 12% of their mean), and most where the defect rearranges the film widely. Nine more had saddles whose filled level lay over r²SCAN's conduction edge or within 0.3 eV of it, and at least four of those ionised. Even with their electrons kept at the defect, the nine fell by 25% on average (17% in HSE06 at those structures), and two by over 75%. At the same structures, 31 r²SCAN barriers differed in VASP by 0.05 eV (root mean square; 6%). Against the RPA at the same structures, 36 barriers of defects with H were on average 12% lower in r²SCAN, and 7 to 8% in HSE06 and DD-PBE0, while HISS's scattered by 12%. For 24 of bare vacancies, the root mean square difference was 5% in HSE06 and DD-PBE0, 10% in r²SCAN and 14% in HISS.", "lab_check": "We found no measured barrier or rate that is known to be this defect's, so these values are unchecked. Models of films' anneals and transistors' drift that were built on like calculations have missed their tests against measurements.", "cell": {"atoms": "In60 Zn12 O102", "side_Å": 13.26, "film's_density_g/cm³": 6.63}, "site": "cell 7, site 101 (In3), an O that was chosen at random, apart from its cell's others", "charges": [{"charge": "0", "start": {"vacant_O_site_in_the_perfect_film": {"its_metals_(and_how_many_O_each_has)": "In at 2.10 Å (5 O), In at 2.11 Å (6 O), In at 2.15 Å (5 O)", "Bader_charge_e": -1.27, "electron's_potential_energy_over_the_mean_at_O_eV": 0.14}, "hydrogen_is": "two H on metals", "hydrogen": [{"nearest_O_Å": 2.536, "its_metals": "In at 1.82 Å (4 O), In at 1.94 Å (3 O)", "other_H_Å": 3.575, "Bader_charge_e": -0.43}, {"nearest_O_Å": 2.653, "its_metals": "In at 1.85 Å (3 O)", "other_H_Å": 3.575, "Bader_charge_e": -0.47}]}, "search": "91 relaxations at neighbouring places, 40 NEBs and 44 saddles", "ionising": "It can give electrons to the conduction band, as it becomes one H on metal and a hydroxyl. In r²SCAN the lowest such way found has its top 0.96 eV over the start. That is only an upper bound, and has no rate, since the band lies well over its true edge at this k-point.", "hops": [{"hop": "H moves among the metals", "saddles_on_the_way": 4, "at_the_highest": "a rearrangement on the way", "H_moves_Å": [0.94, 1.88], "film's_change": {"furthest_move": "O by 2.31 Å", "move_over_0.5_Å": "5 O and 3 In", "bonds_broken": "3 In–O and 3 Zn–O", "bonds_made": "6 In–O and 3 Zn–O"}, "saddle": {"its_unstable_mode_moves_most": "O", "hydrogen": [{"nearest_O_Å": 2.482, "its_metals": "In at 1.81 Å (5 O), In at 2.08 Å (4 O)", "other_H_Å": 3.017, "Bader_charge_e": -0.41}, {"nearest_O_Å": 2.661, "its_metals": "In at 1.79 Å (4 O), In at 2.26 Å (4 O)", "other_H_Å": 3.017, "Bader_charge_e": -0.43}], "moving_O's_metals": "Zn at 1.90 Å (4 O), In at 2.06 Å (4 O), In at 2.24 Å (5 O)", "atoms_within_3.5_Å_of_the_moving_O_xyz": "O 0.00 0.00 0.00; Zn 0.04 1.32 -1.36; In -0.40 0.00 2.02; In 0.17 -2.23 -0.17; H -0.75 -1.94 1.37; H -2.36 0.59 1.07; O 1.20 -1.62 -1.93; In -2.79 -0.51 -0.27; O 1.99 1.60 -1.72; In 2.77 -0.35 -1.38; O -1.90 -2.32 -1.06; O 0.35 1.84 2.68; O 3.06 -1.15 0.57; O -0.34 0.89 -3.23; O -1.51 2.66 -1.45", "imaginary_wavenumber_cm⁻¹": 93}, "end": {"hydrogen_is": "two H on metals", "hydrogen": [{"nearest_O_Å": 2.537, "its_metals": "In at 1.75 Å (4 O), In at 1.85 Å (4 O)", "other_H_Å": 2.487, "Bader_charge_e": -0.41}, {"nearest_O_Å": 2.896, "its_metals": "In at 1.78 Å (4 O), In at 2.23 Å (4 O)", "other_H_Å": 2.487, "Bader_charge_e": -0.43}]}, "end_over_the_start_eV": {"r²SCAN": 0.46, "HSE06": 0.49, "DD-PBE0": 0.5, "HISS": 0.47, "HSE06, relaxed": 0.52}, "barrier_eV": {"r²SCAN": 0.64, "HSE06": 0.69, "DD-PBE0": 0.69, "HISS": 0.76, "HSE06, relaxed": 0.73}, "barrier's_range_across_methods": {"eV": 0.12, "percent_of_their_mean": 16}, "zero-point_change_eV": 0.0, "rates": {"100 °C": {"prefactor_THz": 2.9, "log10_of_the_rate_per_second": {"r²SCAN": 3.8, "HSE06": 3.1, "DD-PBE0": 3.1, "HISS": 2.2, "HSE06, relaxed": 2.5}, "range_in_decades": 1.6, "H's_rate_over_D's": 0.9}, "250 °C": {"prefactor_THz": 3.2, "log10_of_the_rate_per_second": {"r²SCAN": 6.3, "HSE06": 5.8, "DD-PBE0": 5.8, "HISS": 5.2, "HSE06, relaxed": 5.4}, "range_in_decades": 1.1, "H's_rate_over_D's": 0.9}, "400 °C": {"prefactor_THz": 3.3, "log10_of_the_rate_per_second": {"r²SCAN": 7.7, "HSE06": 7.3, "DD-PBE0": 7.3, "HISS": 6.8, "HSE06, relaxed": 7.0}, "range_in_decades": 0.9, "H's_rate_over_D's": 1.0}}}, {"hop": "H moves among the metals", "saddles_on_the_way": 4, "H_moves_Å": [3.45, 1.28], "film's_change": {"furthest_move": "O by 1.51 Å", "move_over_0.5_Å": "5 O and 1 In", "bonds_broken": "2 In–O and 3 Zn–O", "bonds_made": "2 In–O and 3 Zn–O"}, "saddle": {"its_unstable_mode_moves_most": "H", "hydrogen": [{"nearest_O_Å": 2.352, "its_metals": "In at 1.81 Å (4 O), In at 2.05 Å (4 O), In at 2.26 Å (5 O)", "other_H_Å": 2.277, "Bader_charge_e": -0.43}, {"nearest_O_Å": 2.818, "its_metals": "In at 1.82 Å (4 O), In at 2.10 Å (4 O)", "other_H_Å": 2.277, "Bader_charge_e": -0.5}], "atoms_within_3.5_Å_of_the_moving_H_xyz": "H 0.00 0.00 0.00; In -1.42 0.34 -1.07; In 1.18 1.14 1.23; In 1.64 -1.16 -1.05; H -0.49 2.17 0.47; O 2.00 1.03 -0.70; O -0.37 -1.39 -1.90; O -2.12 -1.20 0.42; O 0.01 0.10 2.57; Zn -1.36 -2.64 -0.63; O 2.44 -2.01 0.72; In -1.93 -0.49 2.66; Zn 1.52 2.29 -2.15", "imaginary_wavenumber_cm⁻¹": 87}, "end": {"hydrogen_is": "two H on metals", "hydrogen": [{"nearest_O_Å": 2.406, "its_metals": "In at 1.70 Å (5 O), In at 2.17 Å (4 O)", "other_H_Å": 1.954, "Bader_charge_e": -0.39}, {"nearest_O_Å": 2.49, "its_metals": "In at 1.87 Å (4 O), In at 1.92 Å (4 O)", "other_H_Å": 1.954, "Bader_charge_e": -0.44}]}, "end_over_the_start_eV": {"r²SCAN": 0.59, "HSE06": 0.52, "DD-PBE0": 0.53, "HISS": 0.45}, "barrier_eV": {"r²SCAN": 0.91, "HSE06": 0.9, "DD-PBE0": 0.9, "HISS": 0.89, "HSE06, relaxed": 0.96}, "barrier's_range_across_methods": {"eV": 0.06, "percent_of_their_mean": 7}, "zero-point_change_eV": 0.02, "rates": {"100 °C": {"prefactor_THz": 0.88, "log10_of_the_rate_per_second": {"r²SCAN": -0.4, "HSE06": -0.2, "DD-PBE0": -0.2, "HISS": -0.1, "HSE06, relaxed": -1.0}, "range_in_decades": 0.8, "H's_rate_over_D's": 0.9}, "250 °C": {"prefactor_THz": 1.1, "log10_of_the_rate_per_second": {"r²SCAN": 3.2, "HSE06": 3.4, "DD-PBE0": 3.3, "HISS": 3.4, "HSE06, relaxed": 2.8}, "range_in_decades": 0.6, "H's_rate_over_D's": 1.0}, "400 °C": {"prefactor_THz": 1.1, "log10_of_the_rate_per_second": {"r²SCAN": 5.2, "HSE06": 5.3, "DD-PBE0": 5.3, "HISS": 5.4, "HSE06, relaxed": 4.9}, "range_in_decades": 0.5, "H's_rate_over_D's": 1.0}}, "notes": ["At the end, relaxing in HSE06 led to another structure, with a move of 0.6 Å, so that has no value."]}, {"hop": "from two H on metals to one H on metal and a hydroxyl", "saddles_on_the_way": 1, "H_moves_Å": [2.14, 1.37], "film's_change": {"furthest_move": "O by 1.14 Å", "move_over_0.5_Å": "2 O, 1 In and 1 Zn", "bonds_broken": "2 In–O and 1 Zn–O", "bonds_made": "3 In–O and 2 Zn–O"}, "saddle": {"its_unstable_mode_moves_most": "H", "hydrogen": [{"nearest_O_Å": 1.446, "next_O_Å": 2.73, "between_those_O_Å": 3.43, "nearest_O's_metals": "Zn at 1.94 Å (4 O), In at 2.17 Å (5 O), In at 2.24 Å (5 O), In at 2.59 Å (4 O)", "its_metals": "In at 1.84 Å (4 O), In at 2.02 Å (5 O)", "other_H_Å": 3.065, "Bader_charge_e": -0.1}, {"nearest_O_Å": 2.439, "its_metals": "In at 2.13 Å (5 O), In at 2.15 Å (5 O)", "other_H_Å": 3.065, "Bader_charge_e": -0.53}], "atoms_within_3.5_Å_of_the_moving_H_xyz": "H 0.00 0.00 0.00; O -0.74 1.14 -0.50; In 0.14 0.35 1.80; In 0.36 -1.96 -0.33; In -2.60 0.04 -0.62; O 1.28 -1.08 -2.15; Zn 0.23 1.87 -2.02; O -1.65 -1.77 -1.33; H -2.55 1.28 1.13; O -1.14 -0.55 3.08; O 0.60 2.31 2.33; O 3.33 -0.53 0.25; O 1.51 -2.78 1.38; In -1.74 3.01 0.21", "imaginary_wavenumber_cm⁻¹": 1232}, "end": {"hydrogen_is": "one H on metal and a hydroxyl", "hydrogen": [{"nearest_O_Å": 0.989, "next_O_Å": 1.73, "between_those_O_Å": 2.71, "nearest_O's_metals": "Zn at 1.99 Å (4 O), In at 2.20 Å (5 O), In at 2.64 Å (4 O)", "other_H_Å": 3.328, "Bader_charge_e": 0.59}, {"nearest_O_Å": 2.439, "its_metals": "In at 1.88 Å (4 O), In at 2.06 Å (5 O)", "other_H_Å": 3.328, "Bader_charge_e": -0.47}], "trapped_electrons": {"of_the_highest_filled_level": "In with 4 O has 18% (and gains 0.60 e), In with 5 O has 15% (and gains 0.44 e)", "closest_of_those_metals": "In–In at 2.83 Å, against 3.50 in the perfect film"}}, "end_over_the_start_eV": {"r²SCAN": -0.13, "HSE06": -0.17, "DD-PBE0": -0.16, "HISS": 0.0, "HSE06, relaxed": -0.12}, "barrier_eV": {"r²SCAN": 1.19, "HSE06": 1.25, "DD-PBE0": 1.25, "HISS": 1.46, "HSE06, relaxed": 1.31}, "barrier's_range_across_methods": {"eV": 0.26, "percent_of_their_mean": 20}, "zero-point_change_eV": -0.09, "rates": {"100 °C": {"prefactor_THz": 650.0, "log10_of_the_rate_per_second": {"r²SCAN": -1.3, "HSE06": -2.0, "DD-PBE0": -2.1, "HISS": -4.8, "HSE06, relaxed": -2.8}, "range_in_decades": 3.6, "H's_rate_over_D's": 3.9}, "250 °C": {"prefactor_THz": 200.0, "log10_of_the_rate_per_second": {"r²SCAN": 2.8, "HSE06": 2.3, "DD-PBE0": 2.3, "HISS": 0.3, "HSE06, relaxed": 1.7}, "range_in_decades": 2.5, "H's_rate_over_D's": 2.3}, "400 °C": {"prefactor_THz": 130.0, "log10_of_the_rate_per_second": {"r²SCAN": 5.2, "HSE06": 4.8, "DD-PBE0": 4.8, "HISS": 3.2, "HSE06, relaxed": 4.3}, "range_in_decades": 2.0, "H's_rate_over_D's": 1.9}}, "notes": ["At the end, in r²SCAN, the highest filled level lies over the conduction edge or within 0.3 eV of it, so in a larger cell the band may take its electrons."]}]}], "note_on_the_runs": "A run of rough relaxations has up to four, with the time of all and the steps of the longest.", "run_times": ["rough r²SCAN relaxations of a search, in our DFT code, 24 runs (175 atoms): 201 to 817 s each on 8 vCPUs (AMD EPYC).", "rough r²SCAN bands, with their saddles and descents, in our DFT code, 40 runs (175 atoms): 68 to 3,172 s each on 8 vCPUs (AMD EPYC).", "r²SCAN saddle search and single point, in our DFT code, 4 runs (175 atoms): 379 to 610 s each on 8 vCPUs (Intel Xeon).", "single points in HSE06, DD-PBE0, HISS, with the search for lower states, in our DFT code, 6 runs (175 atoms): 42 to 56 s each on one H100.", "HSE06 saddle search and single point, in our DFT code, 3 runs (175 atoms): 33 to 42 s each on one H100.", "r²SCAN relaxation and single point, in our DFT code, 3 runs (175 atoms): 206 to 375 s each on 8 vCPUs (AMD EPYC, Intel Xeon).", "HSE06 relaxation and single point, in our DFT code, 3 runs (175 atoms): 24 to 29 s each on one H100.", "the whole cell's rough r²SCAN force constants, by finite differences, in our DFT code, 5 runs (175 atoms): 204 to 228 s each on one H100.", "single points in r²SCAN, HSE06, DD-PBE0, HISS, with the search for lower states, in our DFT code, 2 runs (175 atoms): 41 to 47 s each on one H100."]}